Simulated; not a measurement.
{"series": "The size of Zn on a site of Al in crystals with a gap, at the charge -1", "what_changes": "the host", "about": "These values are gathered from the members' own records, and the series may have further members that aren't given here. A pair of members is compared in the methods that have both. The methods disagree on it if two put it in opposite orders, each by more than any stated margin, and it's otherwise too close to tell if one is within that margin. Signs are counted likewise. A percentage is null where the mean size is within the margin. Agreement between methods doesn't show that they're right.", "quantities": [{"quantity": "the relaxation volume with the Fermi level tied to the valence band's edge, in Å³", "methods_and_checks": ["Plane-wave PAW DFT, from supercells' stresses, with each method on its own lattice. Against measurements, and as a share of their mean size, HSE06 missed the volumes of 12 dopants in Si, Ge, GaAs and diamond by 20% on average, the pressure shifts of 16 levels in Si, Ge, GaAs and InP by 19%, and the traceless dipoles of 6 defects in Si and diamond by 26%, with every clear sign right. Most of those levels' shifts are largely the band's own. No other host was checked, and so no oxide or nitride."], "members": [{"member": "rhombohedral LaAlO3", "HSE06": 9.7, "DD-r²SCAN": 9.3, "r²SCAN": 9.3, "HSEsol": 8.9}, {"member": "wurtzite AlN", "HSE06": 4.3, "DD-r²SCAN": 4.1, "r²SCAN": 3.9}, {"member": "zinc-blende AlAs", "HSE06": 0.9, "DD-r²SCAN": 0.5, "r²SCAN": 0.0}, {"member": "α-Al2O3", "HSE06": 5.8, "DD-r²SCAN": 5.6, "r²SCAN": 5.6, "HSEsol": 5.4}], "agreement": {"margin": 0.7, "all methods": {"on_each_member's_sign": {"agree": 3, "disagree": 0, "too_close_to_tell": 1}, "on_each_pair's_order": {"agree": 6, "disagree": 0}}, "DD-r²SCAN against HSE06": {"on_each_member's_sign": {"agree": 3, "disagree": 0, "too_close_to_tell": 1}, "on_each_pair's_order": {"agree": 6, "disagree": 0}, "mean_difference": -0.3, "mean_absolute_difference_as_percent_of_the_mean_size": 5.8, "mean_absolute_difference_in_changes_between_members_as_percent_of_their_mean_size": 2.9}, "r²SCAN against HSE06": {"on_each_member's_sign": {"agree": 3, "disagree": 0, "too_close_to_tell": 1}, "on_each_pair's_order": {"agree": 6, "disagree": 0}, "mean_difference": -0.475, "mean_absolute_difference_as_percent_of_the_mean_size": 9.2, "mean_absolute_difference_in_changes_between_members_as_percent_of_their_mean_size": 7.5}, "HSEsol against HSE06": {"on_each_member's_sign": {"agree": 2, "disagree": 0}, "on_each_pair's_order": {"agree": 1, "disagree": 0}, "mean_difference": -0.6, "mean_absolute_difference_as_percent_of_the_mean_size": 7.7, "mean_absolute_difference_in_changes_between_members_as_percent_of_their_mean_size": 10.3}}}]}